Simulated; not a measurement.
{"formula": "Sr3Ni2Ir7", "space_group": "R-3m", "property": "orbital make-up of the electronic states", "method": {"name": "r²SCAN, with Löwdin's projections of the states", "program": "our DFT code", "known_error": "In our tests on 61 crystals, our DFT code and VASP agreed within 0.05 eV on a centre and 1 point on a share nine times in ten, but another choice of orbitals often changes a share by 10 to 60% of itself, and typically moves a centre by 0.1 eV, or by 0.3 for an early metal's d and 0.7 for a metal's p."}, "notes": ["Our DFT code projects the states on free atoms' orbitals, made orthogonal by Löwdin's method, and our own script averages over energy, so counts and shares are approximate.", "A shell's centre is the mean energy of the middle 80% of its filled states, over all its element's atoms, and its marks are the means around their 10% and 90% points. Its count includes its share of the bonds, so a formally empty shell has one too.", "Energies are from the Fermi level, and states are counted down to −12 eV. A shell may have gaps between its marks, so its centre is a mean and needn't be a level. Weight in a distant band can pull a mark far out, and the centre too.", "Densities of states are of both spins, and are converged to about 5%, except beside narrow peaks and in dips. Those at the Fermi level are averaged over about 0.1 eV, so beside a steep edge they take in its tail.", "The rest of the states lies in shells that aren't named, such as most elements' outer s, or in no orbital, as between the atoms. Most metals' empty p shells aren't projected on, so their neighbours' counts and shares take in part of that weight.", "The empty d shell of Sr is projected on for the shares, and not for the counts.", "The d shell of Sr is wide enough to take in part of the neighbours' states, so its weight at the Fermi level can be too high.", "These states are calculated without spin–orbit coupling, which would split Ir 5d."], "values": {"filled_shells": {"Ni 3d": {"electrons_per_atom": 8.8, "centre_eV": -1.91, "lower_mark_eV": -3.9, "upper_mark_eV": -0.6}, "Ir 5d": {"electrons_per_atom": 8.1, "centre_eV": -2.66, "lower_mark_eV": -4.9, "upper_mark_eV": -0.5}}, "states_at_the_fermi_level_per_eV_per_atom": 0.82, "mean_states_per_eV_per_atom_in_ranges_from_the_fermi_level": {"−1.5 to 0 eV": 1.47, "−0.3 to 0 eV": 1.02, "0 to 0.3 eV": 0.86, "0 to 1.5 eV": 0.6}, "shares_at_the_fermi_level_percent": {"Ir 5d": 71, "Ni 3d": 18, "Sr 4d": 4, "the rest": 7}, "states_at_the_fermi_level_per_eV_per_atom_of_its_element": {"Sr 4d": 0.13, "Ni 3d": 0.87, "Ir 5d": 1.0}}, "structure": {"cell": {"a": 5.361, "c": 25.512}, "sites": [["Sr", "3a", 0, 0, 0], ["Sr", "6c", 0, 0, 0.1412], ["Ni", "6c", 0, 0, 0.3325], ["Ir", "3b", 0, 0, 0.5], ["Ir", "18h", 0.1654, 0.8346, 0.4106]], "relaxed_in": "r²SCAN", "starting_structure": "a guess, made by putting other elements into another crystal's structure, and relaxing or resizing it with learned potentials"}, "ground_state": {"method": "r²SCAN", "program": "our DFT code", "energy_above_hull_meV_per_atom": 39, "magnetic_order": "none"}, "notes_on_the_results": {"notes": ["Within 1.5 eV of the Fermi level the density of states, per eV and atom and averaged over about 0.1 eV, is highest (1.87) at −0.80 eV. Within 1.5 eV of the Fermi level it is lowest (0.41) at +0.55 eV."]}, "run_times": {"this_property": ["Our DFT code, r²SCAN single point with density of states, 2 runs (12 atoms, 8×8×8 k-mesh, 15×15×15 k-mesh for the density of states): 50 to 51 s each on 16 vCPUs (AMD EPYC).", "Of these, the runs added for the analysis of the shells (methods run: r²SCAN) used 13 vCPU-minutes.", "Of these, the runs added for the analysis of the Fermi level (methods run: r²SCAN) used 14 vCPU-minutes.", "A calculation may also rest on runs that weren't added for it."]}}